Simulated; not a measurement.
{"series": "added HBr, on bare hexagonal La₂O₃(0001)", "what_changes": "the coverage", "about": "These values are gathered from the members' own records, and the series may have further members that aren't given here. A pair of members is compared in the methods that have both. The methods disagree on it if two put it in opposite orders, each by more than any stated margin, and it's otherwise too close to tell if one is within that margin. Signs are counted likewise. A percentage is null where the mean size is within the margin. Agreement between methods doesn't show that they're right.", "quantities": [{"quantity": "the mean energy of HBr(g) → HBr(surface, split or whole), in eV", "methods_and_checks": ["r²SCAN+rVV10, on the lowest structures that a search on learned potentials and DFT's relaxations found. A mean or a change counts from the starting surface. RPBE, rev-vdW-DF2 and HSE06 are single points on the r²SCAN+rVV10 structures and lattice, and of those only rev-vdW-DF2 has dispersion. The cell keeps the untreated lattice, so a modified layer can be strained. Energies have no zero-point, thermal or spin–orbit terms, and none is a barrier. These values haven't been checked against measurements."], "members": [{"member": "0.8 per nm², or 1/9 for each (1×1) cell of the unreconstructed face", "note": "The added atoms lie on the surface, and break none of its back bonds. Still whole: 0 of the 1 HBr. New bonds among the surface's own atoms: 2 La–O.", "r²SCAN+rVV10": -2.1, "RPBE": -1.22, "rev-vdW-DF2": -1.78, "HSE06": -1.89}, {"member": "1.7 per nm², or 2/9 for each (1×1) cell of the unreconstructed face", "note": "The added atoms lie on the surface, and break none of its back bonds. Still whole: 0 of the 2 HBr. New bonds among the surface's own atoms: 3 La–O.", "r²SCAN+rVV10": -2.22, "RPBE": -1.38, "rev-vdW-DF2": -1.91, "HSE06": -2.04}, {"member": "3.3 per nm², or 4/9 for each (1×1) cell of the unreconstructed face", "note": "Back bonds broken in the cell: 23. Added atoms that lie beneath a neighbour, other than H on N, O or a halogen: 0. Atoms other than H, N, O, S and halogens that lie over 1.2 Å from the starting places that they best match: 9 La (up to 2.3 Å). With so many moved, another matching of the atoms could give far fewer broken and new bonds. Still whole: 0 of the 4 HBr. New bonds among the surface's own atoms: 10 La–O.", "r²SCAN+rVV10": -2.56, "RPBE": -2.07, "rev-vdW-DF2": -2.3, "HSE06": -2.6}, {"member": "5.8 per nm², or 7/9 for each (1×1) cell of the unreconstructed face", "note": "Back bonds broken in the cell: 29. Added atoms that lie beneath a neighbour, other than H on N, O or a halogen: 1. Atoms other than H, N, O, S and halogens that lie over 1.2 Å from the starting places that they best match: 9 La (up to 3.6 Å; 2 lifted by over 1.5 Å, and at most 3.1). With so many moved, another matching of the atoms could give far fewer broken and new bonds. Still whole: 0 of the 7 HBr. New bonds among the surface's own atoms: 10 La–O.", "r²SCAN+rVV10": -2.34, "RPBE": -1.74, "rev-vdW-DF2": -2.08, "HSE06": -2.25}, {"member": "7.5 per nm², or 1 for each (1×1) cell of the unreconstructed face", "note": "Back bonds broken in the cell: 35. Added atoms that lie beneath a neighbour, other than H on N, O or a halogen: 4. Atoms other than H, N, O, S and halogens that lie over 1.2 Å from the starting places that they best match: 9 La (up to 4.6 Å; 5 lifted by over 1.5 Å, and at most 3.5). With so many moved, another matching of the atoms could give far fewer broken and new bonds. Still whole: 0 of the 9 HBr. New bonds among the surface's own atoms: 11 La–O.", "r²SCAN+rVV10": -2.3, "RPBE": -1.76, "rev-vdW-DF2": -2.04, "HSE06": -2.2}, {"member": "11.6 per nm², or 14/9 for each (1×1) cell of the unreconstructed face", "note": "Back bonds broken in the cell: 34. Added atoms that lie beneath a neighbour, other than H on N, O or a halogen: 6. Atoms other than H, N, O, S and halogens that lie over 1.2 Å from the starting places that they best match: 9 La (up to 5.2 Å; 9 lifted by over 1.5 Å, and at most 4.8). With so many moved, another matching of the atoms could give far fewer broken and new bonds. Still whole: 0 of the 14 HBr. New bonds among the surface's own atoms: 5 La–O. The added atoms have parted a group of 23 of its own atoms from the rest, so which atom came from where is unsure.", "r²SCAN+rVV10": -2.14, "RPBE": -1.53, "rev-vdW-DF2": -1.9, "HSE06": -2.0}], "agreement": {"margin": 0.03, "all methods": {"on_each_member's_sign": {"agree": 6, "disagree": 0}, "on_each_pair's_order": {"agree": 13, "disagree": 1, "too_close_to_tell": 1}}, "RPBE against r²SCAN+rVV10": {"on_each_member's_sign": {"agree": 6, "disagree": 0}, "on_each_pair's_order": {"agree": 13, "disagree": 1, "too_close_to_tell": 1}, "mean_difference": 0.66, "mean_absolute_difference_as_percent_of_the_mean_size": 29.0, "mean_absolute_difference_in_changes_between_members_as_percent_of_their_mean_size": 96.0}, "rev-vdW-DF2 against r²SCAN+rVV10": {"on_each_member's_sign": {"agree": 6, "disagree": 0}, "on_each_pair's_order": {"agree": 14, "disagree": 0, "too_close_to_tell": 1}, "mean_difference": 0.275, "mean_absolute_difference_as_percent_of_the_mean_size": 12.1, "mean_absolute_difference_in_changes_between_members_as_percent_of_their_mean_size": 18.5}, "HSE06 against r²SCAN+rVV10": {"on_each_member's_sign": {"agree": 6, "disagree": 0}, "on_each_pair's_order": {"agree": 15, "disagree": 0}, "mean_difference": 0.113, "mean_absolute_difference_as_percent_of_the_mean_size": 5.6, "mean_absolute_difference_in_changes_between_members_as_percent_of_their_mean_size": 52.3}}}, {"quantity": "the rise of the vacuum level over the slab's inside, in eV", "methods_and_checks": [{"for": ["0.8 per nm², or 1/9 for each (1×1) cell of the unreconstructed face", "1.7 per nm², or 2/9 for each (1×1) cell of the unreconstructed face"], "about": "r²SCAN+rVV10, on the lowest structures that a search on learned potentials and DFT's relaxations found. A mean or a change counts from the starting surface. RPBE, rev-vdW-DF2 and HSE06 are single points on the r²SCAN+rVV10 structures and lattice, and of those only rev-vdW-DF2 has dispersion. The cell keeps the untreated lattice, so a modified layer can be strained. Energies have no zero-point, thermal or spin–orbit terms, and none is a barrier. These values haven't been checked against measurements."}, {"for": ["3.3 per nm², or 4/9 for each (1×1) cell of the unreconstructed face", "5.8 per nm², or 7/9 for each (1×1) cell of the unreconstructed face", "7.5 per nm², or 1 for each (1×1) cell of the unreconstructed face", "11.6 per nm², or 14/9 for each (1×1) cell of the unreconstructed face"], "about": "r²SCAN+rVV10, on the lowest structures that a search on learned potentials and DFT's relaxations found. A mean or a change counts from the starting surface. RPBE, rev-vdW-DF2 and HSE06 are single points on the r²SCAN+rVV10 structures and lattice, and of those only rev-vdW-DF2 has dispersion. The cell keeps the untreated lattice, so a modified layer can be strained. Energies have no zero-point, thermal or spin–orbit terms, and none is a barrier. These values haven't been checked against measurements. A rebuilt layer's shift of levels depends on the structure that its search ended in, which all the methods share. In 76 such layers a second search moved it by a mean 22% (0.24 eV) in r²SCAN+rVV10, and by up to 2 eV, with a change of sign. It moved 78 plain overlayers' shifts by a mean 4%, and seven of those by 0.05 to 0.5 eV."}], "members": [{"member": "0.8 per nm², or 1/9 for each (1×1) cell of the unreconstructed face", "r²SCAN+rVV10": 0.43, "RPBE": 0.44, "rev-vdW-DF2": 0.4, "HSE06": 0.42}, {"member": "1.7 per nm², or 2/9 for each (1×1) cell of the unreconstructed face", "r²SCAN+rVV10": 0.58, "RPBE": 0.6, "rev-vdW-DF2": 0.52, "HSE06": 0.57}, {"member": "3.3 per nm², or 4/9 for each (1×1) cell of the unreconstructed face", "r²SCAN+rVV10": -0.08, "RPBE": 0.04, "rev-vdW-DF2": -0.11, "HSE06": -0.15}, {"member": "5.8 per nm², or 7/9 for each (1×1) cell of the unreconstructed face", "r²SCAN+rVV10": 0.29, "RPBE": 0.38, "rev-vdW-DF2": 0.24, "HSE06": 0.24}, {"member": "7.5 per nm², or 1 for each (1×1) cell of the unreconstructed face", "r²SCAN+rVV10": 0.7, "RPBE": 0.73, "rev-vdW-DF2": 0.61, "HSE06": 0.69}, {"member": "11.6 per nm², or 14/9 for each (1×1) cell of the unreconstructed face", "r²SCAN+rVV10": 2.05, "RPBE": 2.0, "rev-vdW-DF2": 1.89, "HSE06": 2.08}], "agreement": {"margin": 0.03, "all methods": {"on_each_member's_sign": {"agree": 5, "disagree": 1}, "on_each_pair's_order": {"agree": 15, "disagree": 0}}, "RPBE against r²SCAN+rVV10": {"on_each_member's_sign": {"agree": 5, "disagree": 1}, "on_each_pair's_order": {"agree": 15, "disagree": 0}, "mean_difference": 0.0367, "mean_absolute_difference_as_percent_of_the_mean_size": 7.7, "mean_absolute_difference_in_changes_between_members_as_percent_of_their_mean_size": 9.1}, "rev-vdW-DF2 against r²SCAN+rVV10": {"on_each_member's_sign": {"agree": 6, "disagree": 0}, "on_each_pair's_order": {"agree": 15, "disagree": 0}, "mean_difference": -0.07, "mean_absolute_difference_as_percent_of_the_mean_size": 10.2, "mean_absolute_difference_in_changes_between_members_as_percent_of_their_mean_size": 7.0}, "HSE06 against r²SCAN+rVV10": {"on_each_member's_sign": {"agree": 6, "disagree": 0}, "on_each_pair's_order": {"agree": 15, "disagree": 0}, "mean_difference": -0.02, "mean_absolute_difference_as_percent_of_the_mean_size": 4.4, "mean_absolute_difference_in_changes_between_members_as_percent_of_their_mean_size": 5.2}}}, {"quantity": "the energy to take off H₂O(g), in eV", "methods_and_checks": ["r²SCAN+rVV10. Each value is one local removal from the lowest structure that a search found, with ligands from within 5 Å. What stays behind was only relaxed, so a value is an upper bound, and can jump by several eV between members with the atom that was within reach and how well its hole heals. All the methods share those structures, so their agreement doesn't make such a jump a trend in etching. None has been checked against a measurement. RPBE, rev-vdW-DF2 and HSE06 are single points on the r²SCAN+rVV10 structures and lattice, and of those only rev-vdW-DF2 has dispersion. The cell keeps the untreated lattice, so a modified layer can be strained. Energies have no zero-point, thermal or spin–orbit terms, and none is a barrier."], "members": [{"member": "1.7 per nm², or 2/9 for each (1×1) cell of the unreconstructed face", "note": "Bonds cut: 4 La–O and 2 O–H. It had none of its 2 ligands, and took 2 from other atoms.", "r²SCAN+rVV10": 1.58, "RPBE": 0.95, "rev-vdW-DF2": 1.39, "HSE06": 1.41}, {"member": "3.3 per nm², or 4/9 for each (1×1) cell of the unreconstructed face", "note": "Bonds cut: 3 La–O and 1 O–H. It had 1 of its 2 ligands, and took 1 from other atoms.", "r²SCAN+rVV10": 2.58, "RPBE": 1.71, "rev-vdW-DF2": 2.33, "HSE06": 2.23}, {"member": "5.8 per nm², or 7/9 for each (1×1) cell of the unreconstructed face", "note": "Bonds cut: 2 La–O and 1 O–H. It had 1 of its 2 ligands, and took 1 from other atoms.", "r²SCAN+rVV10": 1.38, "RPBE": 0.68, "rev-vdW-DF2": 1.21, "HSE06": 1.11}, {"member": "7.5 per nm², or 1 for each (1×1) cell of the unreconstructed face", "note": "Bonds cut: 2 La–O and 1 O–H. It had 1 of its 2 ligands, and took 1 from other atoms.", "r²SCAN+rVV10": 1.66, "RPBE": 1.01, "rev-vdW-DF2": 1.48, "HSE06": 1.4}, {"member": "11.6 per nm², or 14/9 for each (1×1) cell of the unreconstructed face", "note": "Bonds cut: 2 La–O and 1 O–H. It had 1 of its 2 ligands, and took 1 from other atoms.", "r²SCAN+rVV10": 1.37, "RPBE": 0.56, "rev-vdW-DF2": 1.2, "HSE06": 0.96}], "agreement": {"margin": 0.03, "all methods": {"on_each_member's_sign": {"agree": 5, "disagree": 0}, "on_each_pair's_order": {"agree": 8, "disagree": 0, "too_close_to_tell": 2}}, "RPBE against r²SCAN+rVV10": {"on_each_member's_sign": {"agree": 5, "disagree": 0}, "on_each_pair's_order": {"agree": 9, "disagree": 0, "too_close_to_tell": 1}, "mean_difference": -0.732, "mean_absolute_difference_as_percent_of_the_mean_size": 42.7, "mean_absolute_difference_in_changes_between_members_as_percent_of_their_mean_size": 23.7}, "rev-vdW-DF2 against r²SCAN+rVV10": {"on_each_member's_sign": {"agree": 5, "disagree": 0}, "on_each_pair's_order": {"agree": 9, "disagree": 0, "too_close_to_tell": 1}, "mean_difference": -0.192, "mean_absolute_difference_as_percent_of_the_mean_size": 11.2, "mean_absolute_difference_in_changes_between_members_as_percent_of_their_mean_size": 6.7}, "HSE06 against r²SCAN+rVV10": {"on_each_member's_sign": {"agree": 5, "disagree": 0}, "on_each_pair's_order": {"agree": 8, "disagree": 0, "too_close_to_tell": 2}, "mean_difference": -0.292, "mean_absolute_difference_as_percent_of_the_mean_size": 17.0, "mean_absolute_difference_in_changes_between_members_as_percent_of_their_mean_size": 21.1}}}, {"quantity": "the energy to take off LaBr₃(g), in eV", "methods_and_checks": ["r²SCAN+rVV10. Each value is one local removal from the lowest structure that a search found, with ligands from within 5 Å. What stays behind was only relaxed, so a value is an upper bound, and can jump by several eV between members with the atom that was within reach and how well its hole heals. All the methods share those structures, so their agreement doesn't make such a jump a trend in etching. None has been checked against a measurement. RPBE, rev-vdW-DF2 and HSE06 are single points on the r²SCAN+rVV10 structures and lattice, and of those only rev-vdW-DF2 has dispersion. The cell keeps the untreated lattice, so a modified layer can be strained. Energies have no zero-point, thermal or spin–orbit terms, and none is a barrier."], "members": [{"member": "3.3 per nm², or 4/9 for each (1×1) cell of the unreconstructed face", "note": "Bonds cut: 4 La–O and 8 La–Br. It had 1 of its 3 ligands, and took 2 from other atoms. With the rest in its lowest known form it would be 8.12 eV in r²SCAN+rVV10.", "r²SCAN+rVV10": 8.39, "RPBE": 5.28, "rev-vdW-DF2": 7.67, "HSE06": 6.95}, {"member": "5.8 per nm², or 7/9 for each (1×1) cell of the unreconstructed face", "note": "Bonds cut: 3 La–O and 5 La–Br. It had 2 of its 3 ligands, and took 1 from other atoms. With the rest in its lowest known form it would be 6.41 eV in r²SCAN+rVV10.", "r²SCAN+rVV10": 7.71, "RPBE": 4.34, "rev-vdW-DF2": 7.0, "HSE06": 6.13}, {"member": "7.5 per nm², or 1 for each (1×1) cell of the unreconstructed face", "note": "Bonds cut: 5 La–O and 7 La–Br. It had 1 of its 3 ligands, and took 2 from other atoms.", "r²SCAN+rVV10": 7.16, "RPBE": 4.41, "rev-vdW-DF2": 6.52, "HSE06": 5.84}, {"member": "11.6 per nm², or 14/9 for each (1×1) cell of the unreconstructed face", "note": "Bonds cut: 3 La–O and 7 La–Br. It had 3 of its 3 ligands already. With the rest in its lowest known form it would be 5.06 eV in r²SCAN+rVV10.", "r²SCAN+rVV10": 6.08, "RPBE": 3.03, "rev-vdW-DF2": 5.5, "HSE06": 4.6}], "agreement": {"margin": 0.03, "all methods": {"on_each_member's_sign": {"agree": 4, "disagree": 0}, "on_each_pair's_order": {"agree": 5, "disagree": 1}}, "RPBE against r²SCAN+rVV10": {"on_each_member's_sign": {"agree": 4, "disagree": 0}, "on_each_pair's_order": {"agree": 5, "disagree": 1}, "mean_difference": -3.07, "mean_absolute_difference_as_percent_of_the_mean_size": 41.9, "mean_absolute_difference_in_changes_between_members_as_percent_of_their_mean_size": 25.7}, "rev-vdW-DF2 against r²SCAN+rVV10": {"on_each_member's_sign": {"agree": 4, "disagree": 0}, "on_each_pair's_order": {"agree": 6, "disagree": 0}, "mean_difference": -0.663, "mean_absolute_difference_as_percent_of_the_mean_size": 9.0, "mean_absolute_difference_in_changes_between_members_as_percent_of_their_mean_size": 6.6}, "HSE06 against r²SCAN+rVV10": {"on_each_member's_sign": {"agree": 4, "disagree": 0}, "on_each_pair's_order": {"agree": 6, "disagree": 0}, "mean_difference": -1.46, "mean_absolute_difference_as_percent_of_the_mean_size": 19.8, "mean_absolute_difference_in_changes_between_members_as_percent_of_their_mean_size": 11.0}}}]}